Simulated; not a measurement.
{"property": "local vibrational modes of a defect", "host": "β-Ga₂O₃", "formula": "Ga2O3", "defect": "Be on a site of Ga paired with a vacancy of O", "symbol": "Be_Ga–v_O", "charge": "-1", "space_group_of_the_host": "C2/m", "series": ["Local modes of Be on a site of Ga paired with another defect, in β-Ga₂O₃", "Local modes of Be_Ga–v_O in β-Ga₂O₃, by charge", "Local modes of Be_Ga–v_O(-1) across hosts"], "method": "Every value is calculated by DFT, and not measured, in the plane-wave PAW program VASP 6.6.1, and is in the meta-GGA r²SCAN unless it's under another method's name. The cell has 80 sites, on the lattice of r²SCAN in our DFT code, with one mean-value k-point, a cutoff of 500 eV and the PAW files Be, Ga_d_GW and O_GW_new. Its charge has a uniform background, and its forces no correction for that. Each run began with a rough one in PBEsol, from neutral atoms, whose mismatch in charge can set off a BRMIX warning there. The form and spin that it starts from were the lowest at this charge in HSE06, in a search of many sites, shapes and spins in our DFT code, on an earlier build, in which this charge is stable for some Fermi levels. That leaves out states whose carrier spreads into the host's bands. Such a search misses a lower form in about 4% of cases. r²SCAN relaxed that start, and moved the light atom (Be#1) by ±0.02 Å along three axes. The other force constants began as the perfect supercell's in r²SCAN, with guessed springs for new bonds. Those that a local mode needs were then calculated, by further moves along it, until at least 95% of it lay along calculated moves. That analysis is by our own code. To compare methods, the screened hybrid HSE06 and the GGAs PBEsol and RPBE were each set to relax the defect in that cell, and to move it there along the highest of those modes, up to three (only the highest of a degenerate set), allowing for a small change in their shape. All keep that one lattice. Each method's own would change its values. There is no dispersion term, spin–orbit coupling, temperature or zero-point expansion of the lattice.", "lab_check": "For modes of heavier atoms, r²SCAN passed a check against 45 measured lines in semiconductors, with none in an oxide. It found no mode for one. Its harmonic values of the rest were 2.0% off on average and 9% at worst, and its changes between defects in one host were 8% off, with the right sign in 269 of the 270 that were over 3%. HSE06 was about 2% off, and PBEsol and RPBE 3 to 4% too low. Over both H and heavier atoms, 45 isotope shifts were 4.6% off. Most of the measured lines were read in abstracts, reviews and tables, and no mode in a gap of the host's bands was among them.", "known_error": "In 95 defects in oxides, nitrides and other crystals with wide gaps, a cell of about twice this size changed local modes by 0.5% on average and 2.6% at most, but for one that relaxed otherwise. A 2×2×2 k-mesh changed those of about 120 defects by 0.2% on average and 3% at most. Harder PAW files at 950 eV changed 115 defects' modes by 0.5% on average and 7% at most. Moving every atom changed three defects' by at most 0.2%. A mode near a band's edge can count as local in one cell and not in another, and one can be missed if it's weakly localised, above all in a gap, or if it lies mostly on a displaced neighbour. Under 1,000 cm⁻¹ HSE06's values, which come from its forces, are now and then rough. ", "definitions": "A local mode here lies outside the perfect crystal's phonon bands (over 1% above their top, or in a gap and 2.5% clear of them), and has at least 30% of its kinetic energy on the light atoms and their neighbours. The defect's other atoms may have modes of their own, which are given apart, and only where they were calculated and lie over 2% above the bands. The point group is that of the atoms within about 3 Å of the defect, to 0.05 Å. Modes that it makes degenerate are given as one, at their mean, since the cell's shape and its k-points can split them, and can lower the point group too. Wavenumbers are harmonic unless they're called anharmonic, and are for each element's commonest isotope. Whether a mode shows in infrared absorption or Raman scattering isn't calculated. A light atom's force constants and own wavenumbers are with every other atom held, along its three principal axes, and aren't lines of a spectrum. Its quartiles are those of the wavenumbers among which its kinetic energy along that axis is shared once all atoms move. Inside the host's bands these are rough, since they rest mostly on the perfect crystal's force constants, and are no sharp lines. A small v is a vacancy.", "structure_in_r²SCAN": {"shape": "One Be lies 0.83 Å from a 6-fold site of Ga, with 3 O at 1.57 to 1.60 Å. A 3-fold site of O is empty, 2.60 Å from the Be. Of the host's other atoms, these have drawn together: Ga–Ga from 3.04 to 2.43 Å.", "point_group": "C1, but within 0.15 Å of Cs", "atoms_Å": {"Be#1": "0.000 0.000 0.000", "O#2": "-0.323 -1.378 -0.687", "O#3": "-0.318 1.383 -0.680", "O#4": "1.214 -0.010 1.048"}, "largest_force_left_eV/Å": 0.008}, "electrons_in_r²SCAN": {"net_spin_μB": 0, "least_gap_within_one_spin_at_the_k_point_eV": 3.28, "energies_of_other_net_spins_above_it_unrelaxed_eV": {"2 μB": 3.52}}, "top_of_the_host's_phonon_bands_in_r²SCAN": "809 cm⁻¹, from the force constants of a perfect cell of 170 sites. Those lack the long-range field of the longest longitudinal optical waves, which may lie higher, or in a gap. Without that field a gap among the optical bands can also close, and a mode in it then isn't listed.", "local_modes": [{"r²SCAN_wavenumber_cm⁻¹": 900, "degeneracy": 1, "lies": "11% above the host's phonon bands", "shares_of_its_kinetic_energy": {"Be#1": 0.67, "O#2": 0.14, "O#3": 0.13}, "moves_for_a_longest_of_1": {"Be#1": "0.00 1.00 0.01", "O#2": "-0.08 -0.28 -0.17", "O#3": "0.07 -0.28 0.16", "O#4": "0.00 -0.05 0.00"}, "changes_of_bonds_with_those_moves": {"Be#1–O#2": 1.22, "Be#1–O#3": -1.2}, "by_method_cm⁻¹": {"r²SCAN": 900, "HSE06": 910, "PBEsol": 886, "RPBE": 895}, "methods'_range_as_%_of_their_mean": 2.7}, {"r²SCAN_wavenumber_cm⁻¹": 866, "degeneracy": 1, "lies": "7% above the host's phonon bands", "shares_of_its_kinetic_energy": {"Be#1": 0.59, "O#3": 0.1, "O#2": 0.1, "O#4": 0.07}, "moves_for_a_longest_of_1": {"Be#1": "-0.66 0.02 -0.75", "O#2": "0.10 0.13 0.26", "O#3": "0.11 -0.14 0.26", "O#4": "0.20 0.00 0.17"}, "changes_of_bonds_with_those_moves": {"Be#1–O#2": -0.7, "Be#1–O#3": -0.73, "Be#1–O#4": 1.25}, "by_method_cm⁻¹": {"r²SCAN": 866, "HSE06": 883, "PBEsol": 851, "RPBE": 859}, "methods'_range_as_%_of_their_mean": 3.7}], "light_atoms_in_r²SCAN": [{"atom": "Be#1", "neighbours_Å": {"O#2": 1.574, "O#3": 1.574, "O#4": 1.604}, "principal_axes": [{"axis": "-0.02 1.00 -0.01", "force_constant_eV/Å²": 20.4, "own_wavenumber_cm⁻¹": 784, "quartiles_cm⁻¹": [560, 900, 900]}, {"axis": "-0.70 -0.02 -0.71", "force_constant_eV/Å²": 18.9, "own_wavenumber_cm⁻¹": 756, "quartiles_cm⁻¹": [650, 870, 870]}, {"axis": "0.71 0.00 -0.70", "force_constant_eV/Å²": 5.67, "own_wavenumber_cm⁻¹": 414, "quartiles_cm⁻¹": [300, 440, 480]}]}], "bonds_by_method_Å": {"mean from Be#1 to O#2, O#3 and O#4": {"r²SCAN": 1.584, "HSE06": 1.581, "PBEsol": 1.593, "RPBE": 1.591}}, "host_crystal": {"primitive_cell_Å": ["0.0000 3.0398 0.0000", "-1.3888 0.0000 5.6410", "6.1283 -1.5199 0.0022"], "supercell_matrices": {"80 sites": [[-1, 1, -1], [2, 0, -1], [-3, -1, -1]]}}, "run_times": ["r²SCAN relaxation, force constants and local modes, in VASP, in the small cell (79 atoms): 1,484 s on 16 vCPUs (AMD EPYC).", "HSE06 relaxation and displacements, in VASP, in the small cell (79 atoms): 4,198 s on 32 vCPUs (AMD EPYC).", "PBEsol relaxation and displacements, in VASP, in the small cell (79 atoms): 710 s on 16 vCPUs (Intel Xeon).", "RPBE relaxation and displacements, in VASP, in the small cell (79 atoms): 541 s on 16 vCPUs (AMD EPYC).", "r²SCAN single point at another spin, in VASP, in the small cell (79 atoms): 277 s on 16 vCPUs (AMD EPYC)."]}